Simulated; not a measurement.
{"material": "P-3m1 CaZn₂P₂(10-11) on P-4m2 Si₃Ge(110) [diamond structure (100)]", "family": "junctions of semiconductors and insulators", "design": {"substrate": "Si3Ge", "film": "CaZn2P2", "fit": 1}, "method": "One abrupt interface between two stoichiometric slabs in vacuum, at 0 K, with the film strained to the substrate. Indices are on the axes of each space group's standard setting. Each crystal was relaxed beforehand in r²SCAN+rVV10 in VASP. The learned potential PET-MAD ranked its faces and endings, and with D3 chose the arrangement, and but for magnetic metals and some other magnets set the film's thinning and inner displacements and each slab's far face, which DFT holds as they are. r²SCAN+rVV10 in our DFT code (PAW, 480 eV, dipole correction) relaxed up to 6 Å on each side of the interface, and the same atoms of each slab alone, for up to three pairs of endings. The values are those of the pair with the highest work of separation less the cost of its two cuts, which is the potential's less what the bare slabs gain in DFT. That pair's bare substrate is then looked up in a table, made once beforehand, of the slabs that this library's calculations relaxed for the same cut of that face. The lowest in the same cell and on the same k-mesh is taken, unless one on another mesh, or in a smaller cell that tiles this one, is clearly lower. Any with more paired anions is passed over. The table's slab is run as it stands, in this cell and on this k-mesh, and here it's 0.09 J/m² lower than the search's own. So the work of separation, the substrate's bare levels and the dipole are that slab's. The bare film is the search's own, and may not be its lowest. The field that carries the joined cell's band edges to the interface is still fitted with the search's own slab. Band edges are those of the unstrained bulk crystals in HSE06, plus any spin–orbit shift, lined up by the atoms' potentials in each slab's middle, and followed to the interface along any field there. The spin–orbit shifts of Si₃Ge and CaZn₂P₂ are from r²SCAN in VASP.", "check_against_measurements": {"summary": "The valence offsets were compared with published measurements on 103 pairs, whatever face was measured, and the conduction offsets on 40, many of them derived from measured gaps. They were 0.91 and 0.93 eV off (root mean square). Half of the valence offsets were within 0.38 eV, but 19 missed by over 1 eV, and the worst by 3.9 eV. Sorted afterwards, those with a face that is said to be made neutral by a partly filled plane, or with a warning of a field, did no better than predicting no change, and those with a gap of over 6 eV were about 1.2 eV off. The work and the dipole are unchecked. About a fifth of the library was added after this comparison: most of its magnets, ordered alloys and semimetals, every crystal of over 24 atoms, and those with Pr, Nd or a noble gas.", "properties": {"valence offset": {"bar": "missed, with a mean error in a change of 0.92 eV, against a bar of 0.35 and 1.76 for predicting no change", "least_change_taken_as_resolved": "0.95 eV"}, "conduction offset": {"bar": "missed, with a mean error in a change of 0.70 eV, against a bar of 0.35 and 1.42 for predicting no change", "least_change_taken_as_resolved": "0.95 eV"}}}, "warnings": ["Under this face, Si₃Ge's ordered cell has planes with unlike shares of Si and Ge, where a random alloy's are alike. So its bare levels and the values belong to this ordering and ending, and needn't be the alloy's.", "Si₃Ge is a small ordered cell, which stands for a crystal whose mixed atoms are usually disordered. Its gap and band edges may differ from a random one's by a few tenths of an eV.", "Nothing tests how far the two crystals would react in time, or whether this interface could be grown. Other faces, endings or oxygen contents can give very different values."], "caution": "Some of these results are doubtful; see the notes after them.", "substrate": {"formula": "Si3Ge", "space_group": "P-4m2", "lattice_lengths_A": [3.868, 3.868, 5.496], "face": "(110)", "cells_in_the_ending": 1, "outer_planes_before_relaxing": "Si, SiGe at 1.4 Å, Si₂ at 2.7 Å (the cut goes through a plane of Si₂, and leaves it partly filled, with Si)", "on_the_relaxed_bare_face": "each element's outermost atom lies at a depth of 0.0 Å for Ge and 0.2 Å for Si", "hse06_gap_eV": 0.82, "r2scan_rvv10_gap_without_spin_orbit_coupling_eV": 0.47, "spin_orbit_coupling_included": true, "bare_ionisation_energy_eV": 4.97, "bare_electron_affinity_eV": 4.14}, "film": {"formula": "CaZn2P2", "space_group": "P-3m1", "lattice_lengths_A": [4.004, 4.004, 6.79], "face": "(10-11)", "cells_in_the_ending": 1, "outer_planes_before_relaxing": "Zn, CaP at 0.8 Å, P at 1.1 Å, Zn at 1.9 Å", "on_the_relaxed_bare_face": "each element's outermost atom lies at a depth of 0.0 Å for Zn, 0.2 Å for P and 0.5 Å for Ca", "note": "The lattice lengths are the unstrained crystal's, and the bare levels the strained film's.", "hse06_gap_eV": 1.5, "r2scan_rvv10_gap_without_spin_orbit_coupling_eV": 1.08, "spin_orbit_coupling_included": true, "bare_ionisation_energy_eV": 4.12, "bare_electron_affinity_eV": 2.63}, "fit": "3 cells of CaZn₂P₂(10-11) on 3 of Si₃Ge(110), with [11-2-3] along [1-1-1], in 90.2 Å² and 240 atoms; the film is strained by +2.9% and −4.3% in the plane and +0.7% along its normal", "values": {"valence_offset_eV": -0.21, "conduction_offset_eV": 0.46, "work_of_separation_J_per_m2": null, "shortest_distance_across_A": 2.28, "interface_dipole_eV": -1.05, "alignment": "straddling (type I), with the lower conduction edge in Si₃Ge and the higher valence edge in Si₃Ge"}, "standard_errors": {}, "definitions": {"valence_offset_eV": "The film's valence edge less the substrate's.", "conduction_offset_eV": "The film's conduction edge less the substrate's.", "work_of_separation_J_per_m2": "The energy to part the interface into two relaxed slabs, with the film still strained.", "shortest_distance_across_A": "The shortest distance between an atom of the substrate and one of the film.", "interface_dipole_eV": "How far joining raises the film's levels against the substrate's, from where a common vacuum level puts them."}, "search": ["Si₃Ge ends, before relaxing and in one cell of its face, in Si, SiGe at 1.4 Å, Si₂ at 2.7 Å (the cut goes through a plane of Si₂, and leaves it partly filled, with Si)", "CaZn₂P₂ ends, before relaxing and in one cell of its face, in Zn, CaP at 0.8 Å, P at 1.1 Å, Zn at 1.9 Å", "Si₃Ge's indices are on its ordered cell's axes, and its (110) is the (100) face of its parent diamond structure", "the far face of Si₃Ge, away from the interface, is capped with hydrogen, which the count of atoms includes"], "other_endings": [], "bonding": "shortest distance across 2.28 Å (P–Si, the film's atom first); contacts within 1.17 times their covalent radii and 0.7 Å of both atoms' shortest: P–Si 4.4 per nm² at 2.28–2.34 Å, Zn–Si 4.4 per nm² at 2.34–2.49 Å, Zn–Ge 2.2 per nm² at 2.40–2.41 Å, Ca–Si 1.1 per nm² at 2.84 Å, Ca–Ge 1.1 per nm² at 2.94 Å", "structure": {"cell_A": [[5.47, 5.496, 0.0], [-10.941, 5.496, 0.0], [0.0, 0.0, 64.0]], "symbols": "Si Ge Si Si Si Ge Si Si Si Ge Si Si Si Ge Si Si Si Ge Si Si Si Ge Si Si Si Ge Si Si Si Ge Si Si Si Ge Si Si H H H H Si Ge Si Si Si Ge Si Si Si Ge Si Si Si Ge Si Si Si Ge Si Si Si Ge Si Si Si Ge Si Si Si Ge Si Si Si Ge Si Si H H H H Si Ge Si Si Si Ge Si Si Si Ge Si Si Si Ge Si Si Si Ge Si Si Si Ge Si Si Si Ge Si Si Si Ge Si Si Si Ge Si Si H H H H Zn P Ca P Zn Zn P Ca P Zn Zn P Ca P Zn Zn P Ca P Zn Zn P Ca P Zn Zn P Ca P Zn Zn P Ca P Zn Zn P Ca P Zn Zn P Ca P Zn Zn P Ca P Zn Zn P Ca P Zn Zn P Ca P Zn Zn P Ca P Zn Zn P Ca P Zn Zn P Ca P Zn Zn P Ca P Zn Zn P Ca P Zn Zn P Ca P Zn Zn P Ca P Zn Zn P Ca P Zn Zn P Ca P Zn Zn P Ca P Zn Zn P Ca P Zn Zn P Ca P Zn", "substrate_atoms": 120, "positions_from_the_learned_potential_A": [[-1.43, 6.9, 8.13], [-5.54, 5.57, 9.49], [-2.69, 8.21, 9.55], [-4.12, 6.9, 10.87], [-6.82, 4.1, 10.87], [-2.74, 5.49, 12.23], [-5.46, 8.25, 12.25], [-1.37, 6.9, 13.6], [-4.1, 9.59, 13.61], [-5.47, 5.5, 14.98], [-2.74, 8.24, 14.98], [-4.1, 6.9, 16.34], [-6.84, 4.09, 16.34], [-2.74, 5.5, 17.71], [-5.47, 8.24, 17.71], [-1.37, 6.9, 19.08], [-4.1, 9.59, 19.08], [-5.47, 5.5, 20.45], [-2.74, 8.24, 20.45], [-4.1, 6.9, 21.81], [-6.84, 4.09, 21.81], [-2.74, 5.5, 23.18], [-5.47, 8.24, 23.18], [-1.37, 6.9, 24.55], [-4.1, 9.59, 24.55], [-5.47, 5.5, 25.92], [-2.74, 8.24, 25.92], [-4.05, 6.91, 27.3], [-6.9, 4.13, 27.22], [-2.54, 5.61, 28.65], [-5.45, 8.2, 28.68], [-1.28, 7.2, 30.03], [-4.22, 9.61, 30.15], [-5.24, 5.45, 31.33], [-2.73, 8.36, 31.48], [-6.16, 3.63, 32.55], [-2.29, 6.05, 7.27], [-0.57, 7.74, 7.26], [-4.7, 4.77, 8.51], [-3.51, 9.06, 8.65], [-6.9, 6.9, 8.13], [-0.07, 0.07, 9.49], [-8.16, 8.21, 9.55], [1.35, 1.4, 10.87], [-6.82, 9.6, 10.87], [-8.21, 5.49, 12.23], [0.01, 2.76, 12.25], [-6.84, 6.9, 13.6], [1.37, 4.09, 13.61], [0.0, 0.0, 14.98], [2.74, 2.75, 14.98], [1.37, 1.4, 16.34], [-6.84, 9.59, 16.34], [-8.21, 5.5, 17.71], [-0.0, 2.75, 17.71], [-6.84, 6.9, 19.08], [1.37, 4.09, 19.08], [0.0, 0.0, 20.45], [2.74, 2.75, 20.45], [1.37, 1.4, 21.81], [-6.84, 9.59, 21.81], [-8.21, 5.5, 23.18], [-0.0, 2.75, 23.18], [-6.84, 6.9, 24.55], [1.37, 4.09, 24.55], [0.0, 0.0, 25.92], [2.74, 2.75, 25.92], [1.35, 1.42, 27.31], [-6.84, 9.56, 27.32], [-8.29, 5.44, 28.66], [-0.06, 2.67, 28.75], [-6.73, 6.68, 29.94], [1.37, 3.91, 30.18], [5.11, 5.28, 31.58], [-8.3, 7.75, 31.22], [-7.23, 9.01, 32.78], [-7.76, 6.05, 7.27], [-6.04, 7.74, 7.26], [-4.7, 10.26, 8.51], [1.96, 3.56, 8.65], [-1.43, 1.4, 8.13], [-0.07, 5.57, 9.49], [-2.69, 2.71, 9.55], [1.35, 6.9, 10.87], [-1.34, 4.1, 10.87], [2.73, 5.49, 12.23], [-5.46, 2.76, 12.25], [-1.37, 1.41, 13.6], [-4.1, 4.09, 13.61], [-0.0, 5.5, 14.98], [-2.74, 2.75, 14.98], [1.37, 6.9, 16.34], [-1.37, 4.09, 16.34], [2.74, 5.5, 17.71], [-5.47, 2.75, 17.71], [-1.37, 1.4, 19.08], [-4.1, 4.09, 19.08], [-0.0, 5.5, 20.45], [-2.74, 2.75, 20.45], [1.37, 6.9, 21.81], [-1.37, 4.09, 21.81], [2.74, 5.5, 23.18], [-5.47, 2.75, 23.18], [-1.37, 1.4, 24.55], [-4.1, 4.09, 24.55], [-0.0, 5.5, 25.92], [-2.74, 2.75, 25.92], [1.36, 6.88, 27.29], [-1.32, 4.07, 27.31], [2.64, 5.41, 28.71], [-5.44, 2.89, 28.51], [-1.48, 1.29, 30.09], [-3.98, 4.18, 29.81], [0.49, 7.08, 31.67], [-2.9, 2.74, 31.25], [0.43, 4.75, 32.24], [3.18, 6.05, 7.27], [-0.57, 2.25, 7.26], [0.78, 4.77, 8.51], [-3.51, 3.56, 8.65], [-1.77, 7.16, 56.74], [-4.13, 7.07, 56.56], [-3.3, 4.37, 56.26], [-6.1, 3.55, 56.06], [0.68, 7.21, 55.22], [-4.32, 6.76, 54.13], [-3.03, 4.86, 53.41], [-5.85, 3.98, 53.16], [-3.19, 8.59, 52.89], [-1.87, 6.7, 52.21], [-3.23, 4.49, 51.02], [-5.58, 4.43, 50.3], [0.72, 7.22, 50.06], [-2.1, 6.35, 49.82], [-4.45, 6.29, 49.1], [-5.81, 4.08, 47.91], [0.96, 7.69, 47.19], [-1.86, 6.81, 46.95], [-4.68, 5.94, 46.71], [-3.38, 4.05, 45.99], [0.73, 7.34, 44.8], [-1.62, 7.28, 44.08], [-4.44, 6.4, 43.84], [-3.61, 3.7, 43.6], [-5.96, 3.64, 42.88], [-1.85, 6.93, 41.69], [-4.2, 6.87, 40.97], [-3.37, 4.16, 40.73], [-6.18, 3.29, 40.49], [-3.07, 8.72, 39.77], [-4.42, 6.51, 38.6], [-3.15, 4.62, 37.89], [-5.93, 3.73, 37.6], [-3.27, 8.34, 37.41], [-2.01, 6.42, 36.61], [-3.33, 4.34, 35.39], [-5.74, 4.14, 34.76], [-3.0, 8.87, 34.65], [-2.22, 6.1, 34.25], [-4.01, 6.83, 32.83], [1.88, 5.33, 56.74], [-0.48, 5.23, 56.56], [0.35, 2.54, 56.26], [-2.45, 1.72, 56.06], [4.33, 5.37, 55.22], [-0.68, 4.93, 54.13], [0.62, 3.03, 53.41], [-2.2, 2.15, 53.16], [0.46, 6.76, 52.89], [1.77, 4.87, 52.21], [0.42, 2.66, 51.02], [-1.94, 2.6, 50.3], [4.36, 5.39, 50.06], [1.55, 4.52, 49.82], [-0.8, 4.46, 49.1], [-2.16, 2.25, 47.91], [4.6, 5.86, 47.19], [1.79, 4.98, 46.95], [-1.03, 4.11, 46.71], [0.27, 2.21, 45.99], [4.38, 5.51, 44.8], [2.02, 5.45, 44.08], [-0.79, 4.57, 43.84], [0.04, 1.86, 43.6], [-2.31, 1.8, 42.88], [1.8, 5.1, 41.69], [-0.55, 5.04, 40.97], [0.28, 2.33, 40.73], [-2.54, 1.45, 40.49], [0.58, 6.89, 39.77], [-0.78, 4.68, 38.58], [0.6, 2.84, 37.83], [-2.24, 1.97, 37.62], [0.38, 6.51, 37.38], [1.76, 4.67, 36.73], [0.49, 2.63, 35.35], [-1.89, 2.47, 34.88], [0.74, 6.98, 34.6], [1.87, 4.3, 34.01], [-1.74, 3.96, 33.01], [-5.42, 8.99, 56.74], [3.17, 3.4, 56.56], [-6.95, 6.2, 56.26], [-9.75, 5.38, 56.06], [-2.96, 9.04, 55.22], [2.97, 3.1, 54.13], [-6.68, 6.69, 53.41], [-9.5, 5.81, 53.16], [4.11, 4.93, 52.89], [-5.52, 8.53, 52.21], [-6.88, 6.33, 51.02], [-9.23, 6.27, 50.3], [-2.93, 9.06, 50.06], [-5.75, 8.18, 49.82], [-8.1, 8.12, 49.1], [-9.45, 5.92, 47.91], [-2.69, 9.52, 47.19], [-5.51, 8.65, 46.95], [-8.32, 7.77, 46.71], [-7.03, 5.88, 45.99], [-2.92, 9.17, 44.8], [-5.27, 9.11, 44.08], [-8.08, 8.24, 43.84], [-7.25, 5.53, 43.6], [-9.61, 5.47, 42.88], [-5.49, 8.76, 41.69], [3.09, 3.2, 40.97], [-7.02, 5.99, 40.73], [-9.83, 5.12, 40.49], [4.23, 5.06, 39.77], [-8.03, 8.33, 38.59], [-6.71, 6.47, 37.82], [-9.51, 5.6, 37.66], [4.06, 4.72, 37.41], [-5.61, 8.33, 36.64], [-6.86, 6.21, 35.3], [-9.18, 6.11, 34.95], [4.55, 5.42, 34.71], [-5.74, 8.0, 34.18], [-9.52, 6.41, 32.72]], "relaxed_positions_A": [[-1.43, 6.9, 8.13], [-5.54, 5.57, 9.49], [-2.69, 8.21, 9.55], [-4.12, 6.9, 10.87], [-6.82, 4.1, 10.87], [-2.74, 5.49, 12.23], [-5.46, 8.25, 12.25], [-1.37, 6.9, 13.6], [-4.1, 9.59, 13.61], [-5.47, 5.5, 14.98], [-2.74, 8.24, 14.98], [-4.1, 6.9, 16.34], [-6.84, 4.09, 16.34], [-2.74, 5.5, 17.71], [-5.47, 8.24, 17.71], [-1.37, 6.9, 19.08], [-4.1, 9.59, 19.08], [-5.47, 5.5, 20.45], [-2.74, 8.24, 20.45], [-4.1, 6.9, 21.81], [-6.84, 4.09, 21.81], [-2.74, 5.5, 23.18], [-5.47, 8.24, 23.18], [-1.37, 6.9, 24.55], [-4.1, 9.59, 24.55], [-5.47, 5.5, 25.92], [-2.74, 8.24, 25.92], [-4.06, 6.9, 27.3], [-6.9, 4.13, 27.23], [-2.55, 5.61, 28.64], [-5.46, 8.21, 28.67], [-1.29, 7.18, 30.02], [-4.25, 9.6, 30.17], [-5.25, 5.46, 31.3], [-2.73, 8.34, 31.47], [-6.13, 3.61, 32.58], [-2.29, 6.05, 7.27], [-0.57, 7.74, 7.26], [-4.7, 4.77, 8.51], [-3.51, 9.06, 8.65], [-6.9, 6.9, 8.13], [-0.07, 0.07, 9.49], [-8.16, 8.21, 9.55], [1.35, 1.4, 10.87], [-6.82, 9.6, 10.87], [-8.21, 5.49, 12.23], [0.01, 2.76, 12.25], [-6.84, 6.9, 13.6], [1.37, 4.09, 13.61], [0.0, 0.0, 14.98], [2.74, 2.75, 14.98], [1.37, 1.4, 16.34], [-6.84, 9.59, 16.34], [-8.21, 5.5, 17.71], [0.0, 2.75, 17.71], [-6.84, 6.9, 19.08], [1.37, 4.09, 19.08], [0.0, 0.0, 20.45], [2.74, 2.75, 20.45], [1.37, 1.4, 21.81], [-6.84, 9.59, 21.81], [-8.21, 5.5, 23.18], [0.0, 2.75, 23.18], [-6.84, 6.9, 24.55], [1.37, 4.09, 24.55], [0.0, 0.0, 25.92], [2.74, 2.75, 25.92], [1.35, 1.42, 27.32], [-6.85, 9.58, 27.31], [-8.29, 5.42, 28.67], [-0.05, 2.68, 28.76], [-6.74, 6.7, 29.95], [1.37, 3.94, 30.18], [5.1, 5.28, 31.6], [-8.31, 7.77, 31.22], [-7.23, 9.01, 32.8], [-7.76, 6.05, 7.27], [-6.04, 7.74, 7.26], [-4.7, 10.26, 8.51], [1.96, 3.56, 8.65], [-1.43, 1.4, 8.13], [-0.07, 5.57, 9.49], [-2.69, 2.71, 9.55], [1.35, 6.9, 10.87], [-1.34, 4.1, 10.87], [2.73, 5.49, 12.23], [-5.46, 2.76, 12.25], [-1.37, 1.41, 13.6], [-4.1, 4.09, 13.61], [0.0, 5.5, 14.98], [-2.74, 2.75, 14.98], [1.37, 6.9, 16.34], [-1.37, 4.09, 16.34], [2.74, 5.5, 17.71], [-5.47, 2.75, 17.71], [-1.37, 1.4, 19.08], [-4.1, 4.09, 19.08], [0.0, 5.5, 20.45], [-2.74, 2.75, 20.45], [1.37, 6.9, 21.81], [-1.37, 4.09, 21.81], [2.74, 5.5, 23.18], [-5.47, 2.75, 23.18], [-1.37, 1.4, 24.55], [-4.1, 4.09, 24.55], [0.0, 5.5, 25.92], [-2.74, 2.75, 25.92], [1.36, 6.87, 27.29], [-1.32, 4.07, 27.3], [2.65, 5.41, 28.72], [-5.44, 2.88, 28.51], [-1.47, 1.3, 30.09], [-3.98, 4.17, 29.81], [0.5, 7.07, 31.66], [-2.9, 2.73, 31.26], [0.42, 4.73, 32.26], [3.18, 6.05, 7.27], [-0.57, 2.25, 7.26], [0.78, 4.77, 8.51], [-3.51, 3.56, 8.65], [-1.74, 7.17, 56.76], [-4.1, 7.08, 56.57], [-3.28, 4.39, 56.28], [-6.07, 3.56, 56.08], [0.71, 7.22, 55.24], [-4.3, 6.78, 54.15], [-3.0, 4.88, 53.43], [-5.82, 3.99, 53.17], [-3.16, 8.61, 52.9], [-1.85, 6.72, 52.23], [-3.2, 4.51, 51.03], [-5.56, 4.45, 50.31], [0.74, 7.24, 50.08], [-2.07, 6.36, 49.84], [-4.42, 6.3, 49.12], [-5.78, 4.1, 47.92], [0.98, 7.7, 47.2], [-1.83, 6.83, 46.97], [-4.65, 5.95, 46.73], [-3.35, 4.06, 46.01], [0.76, 7.35, 44.81], [-1.6, 7.29, 44.1], [-4.41, 6.42, 43.86], [-3.58, 3.71, 43.62], [-5.93, 3.65, 42.9], [-1.82, 6.94, 41.7], [-4.17, 6.88, 40.99], [-3.34, 4.18, 40.75], [-6.16, 3.3, 40.51], [-3.04, 8.74, 39.79], [-4.4, 6.52, 38.62], [-3.13, 4.64, 37.89], [-5.92, 3.75, 37.63], [-3.25, 8.37, 37.42], [-1.99, 6.45, 36.61], [-3.31, 4.35, 35.44], [-5.71, 4.15, 34.76], [-3.0, 8.9, 34.66], [-2.19, 6.11, 34.24], [-4.03, 6.78, 32.9], [1.9, 5.34, 56.76], [-0.45, 5.25, 56.57], [0.37, 2.56, 56.28], [-2.43, 1.73, 56.08], [4.36, 5.39, 55.24], [-0.65, 4.95, 54.15], [0.64, 3.04, 53.43], [-2.18, 2.16, 53.17], [0.49, 6.78, 52.9], [1.8, 4.88, 52.23], [0.44, 2.68, 51.03], [-1.91, 2.62, 50.31], [4.39, 5.41, 50.08], [1.57, 4.53, 49.84], [-0.78, 4.47, 49.12], [-2.13, 2.27, 47.92], [4.63, 5.87, 47.2], [1.81, 5.0, 46.97], [-1.0, 4.12, 46.73], [0.29, 2.23, 46.01], [4.4, 5.52, 44.81], [2.05, 5.46, 44.1], [-0.76, 4.59, 43.86], [0.07, 1.88, 43.62], [-2.29, 1.82, 42.9], [1.83, 5.11, 41.7], [-0.53, 5.05, 40.99], [0.3, 2.35, 40.75], [-2.51, 1.47, 40.51], [0.61, 6.91, 39.79], [-0.76, 4.71, 38.59], [0.62, 2.86, 37.84], [-2.23, 1.98, 37.64], [0.4, 6.53, 37.39], [1.78, 4.68, 36.75], [0.52, 2.65, 35.37], [-1.86, 2.5, 34.88], [0.75, 6.97, 34.59], [1.88, 4.31, 34.02], [-1.74, 3.97, 32.99], [-5.39, 9.01, 56.76], [3.19, 3.42, 56.57], [-6.92, 6.22, 56.28], [-9.72, 5.4, 56.08], [-2.94, 9.05, 55.24], [3.0, 3.12, 54.15], [-6.65, 6.71, 53.43], [-9.47, 5.83, 53.17], [4.13, 4.95, 52.9], [-5.49, 8.55, 52.23], [-6.85, 6.34, 51.03], [-9.2, 6.28, 50.31], [-2.9, 9.07, 50.08], [-5.72, 8.2, 49.84], [-8.07, 8.14, 49.12], [-9.43, 5.93, 47.92], [-2.67, 9.54, 47.2], [-5.48, 8.66, 46.97], [-8.3, 7.79, 46.73], [-7.0, 5.89, 46.01], [-2.89, 9.19, 44.81], [-5.24, 9.13, 44.1], [-8.06, 8.25, 43.86], [-7.23, 5.54, 43.62], [-9.58, 5.48, 42.9], [-5.47, 8.78, 41.7], [3.12, 3.22, 40.99], [-6.99, 6.01, 40.75], [-9.81, 5.13, 40.51], [4.25, 5.07, 39.79], [-8.01, 8.35, 38.61], [-6.68, 6.48, 37.84], [-9.5, 5.62, 37.68], [4.08, 4.75, 37.41], [-5.6, 8.34, 36.66], [-6.85, 6.22, 35.34], [-9.16, 6.13, 34.94], [4.57, 5.44, 34.7], [-5.73, 8.01, 34.19], [-9.52, 6.42, 32.71]], "largest_force_eV_per_A": 0.036}, "notes_on_the_results": {"warnings": ["Alone, the slab of Si₃Ge has states deep in its gap, as a face that isn't fully reconstructed does. Its bare levels, the dipole and the work may therefore be far from a real surface's, and so may the line-up where the crystals hardly bond.", "The joined cell has next to no gap in r²SCAN, so the offsets depend on how the states there are filled.", "The joined cell has rearranged, moving an atom of Si in Si₃Ge by 2.0 Å and an atom of Zn in CaZn₂P₂ by 2.2 Å, and another search could end elsewhere.", "The crystals have begun to react or mix, and the values include that. These atoms have lost at least half of their shortest bonds to their own crystal, and are bonded to the other: 1 P of CaZn₂P₂ (from Zn to Si) and 1 Zn of CaZn₂P₂ (from P to Si).", "Alone, the slab of Si₃Ge has rearranged, moving an atom of Si by 3.1 Å. Its bare levels are that slab's, and the work is measured against it.", "The method joins the film to the table's slab again only where under 0.5 J/m² of work is left, so this joined cell is the search's own, and may not be the lowest. A lower one would have a higher work, and could have another line-up and dipole.", "The comparison with measurements had each search's own bare slabs and joined cell, so it doesn't test a work that is found this way."], "why_null": "Values of work_of_separation_J_per_m2 that aren't known to be sound are left out."}, "run_times": ["structure search with the learned potential PET-MAD and D3 (240 atoms): 588 s on 16 vCPUs (AMD EPYC).", "r²SCAN+rVV10 potentials and edges of a bulk crystal in our DFT code, 2 runs (4 to 5 atoms): 4 to 6 s each on 16 vCPUs (AMD EPYC).", "HSE06 band edges of a bulk crystal in our DFT code, 2 runs (4 to 5 atoms): 7 to 8 s each on 16 vCPUs (AMD EPYC).", "r²SCAN+rVV10 relaxation of a slab in our DFT code, 3 runs (120 to 240 atoms): 82 to 377 s each on 16 vCPUs (AMD EPYC, Intel Xeon).", "r²SCAN+rVV10 single point of a slab in our DFT code, 3 runs (120 to 240 atoms): 43 to 276 s each on 16 vCPUs (AMD EPYC).", "r²SCAN+rVV10 single point of the table's slab in our DFT code (120 atoms): 45 s on 16 vCPUs (AMD EPYC).", "HSE06 band edges of Si₃Ge, at listed points and over the zone, in our DFT code (4 atoms): 11 s on 16 vCPUs (AMD EPYC).", "HSE06 band edges of CaZn₂P₂, at listed points and over the zone, in our DFT code (5 atoms): 12 s on 16 vCPUs (Intel Xeon)."]}